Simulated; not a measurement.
{"series": "Thermal ALD from Cu(P(CH3)3)Cp and Al(CH3)3 and then H2", "what_changes": "the film or its face", "about": "These values are gathered from the members' own records, and the series may have further members that aren't given here. A pair of members is compared in the methods that have both. The methods disagree on it if two put it in opposite orders, each by more than any stated margin, and it's otherwise too close to tell if one is within that margin. Signs are counted likewise. A percentage is null where the mean size is within the margin. Agreement between methods doesn't show that they're right.", "quantities": [{"quantity": "the lowest temperature at which one dose of the precursor by itself leaves a C atom a nm² in broken ligands, in K", "methods_and_checks": ["Our own mean-field simulations of thermal ALD on one face of the film, every 25 °C from 50 to 650 °C, with rate constants from plane-wave DFT: rev-vdW-DF2's structures and vibrations, and each functional's single points. Doses are 10 Pa of the precursor for 2 s and 100 Pa of each co-reactant for 10 s. optB88-vdW is close kin to rev-vdW-DF2, and RPBE has no dispersion, which can give a molecule a false barrier to landing. The model has only the film's own surface and buries free carbon only where a quantity says so, so it can miss the decomposition that ends a real window. It assumes that by-products never return, so that an uphill cycle can run, that a dose of Si or B limits itself, and that just one layer of a compound film can react in a cycle, and mixes freely. It also assumes that H and a co-reactant's own species don't crowd the precursor's, though in DFT's layers they do. Many windows rest on that, so a note gives rev-vdW-DF2's value with shared crowding where it differs. Each cycle has its own list of steps, whose choice can change a carbon-bearing precursor's growth hundreds of times, and decide whether there is any. A full layer can jam, since a step's products need their whole size in it, which can give a false lack of growth. Growth can be very sensitive to those sizes: making one residue 7% smaller cut one cycle's a hundredfold, and giving fragments that differ only in H their own sizes, in place of one, moved some onsets by over 200 K, in several functionals alike. Growth counts as the film's where it's near its composition, the precursor doesn't go on depositing with its residues, and no one foreign solid stays favoured, with over one atom a nm² of its foreign elements on the face, through all the doses (in unlimited growth, the precursor's) of the last cycle, or of most of the last ones where they swing. One usually is after some dose, so a real film may be impure. Growth doesn't count as self-limited where a longer dose of the precursor, or of a co-reactant with Al or Zn, was found to raise the deposit steeply, to several layers. All four functionals put every checked deposition from a halide, a carbonyl or RuO4 too far uphill, by about half of its enthalpy's mean size, so a lack of growth, or etching, may be false even where they agree. This model missed our pass mark against published processes (70% of each outcome right, and temperatures within 50 K, better than guessing their median and 75% in order). So did an earlier version, whose cases guided its changes. It ran at its own doses, on flat faces, and is fitted to no case, but wasn't built blind to any. Growth counted, self-limited or not, at any temperature that the paper tried, unless one foreign solid stayed favoured. The figures are rev-vdW-DF2's. Its new cases are too few for a pass. Of 6 processes that grew the metal, it grew it in 3, but all of those are just old cases with one more dose. In 6 that grew an oxide or a nitride, it grew no metal, but nothing else either. For 7 precursors, its temperatures of decomposition were a mean 219 K from the published ones (42% of the absolute temperature; +162 K with its sign), or 120 K (23%; +40 K) if their carbon can become graphite, against 85 K for guessing their median. Many of the published ones are only upper bounds, and one is disputed. On the old cases, which are no test of the changes, it grew the metal in 19 of the 24 that did (RPBE in 4, and rev-vdW-DF2 in 2 if every adsorbate crowds every other), and wrongly in 3 of the 11 that didn't. It was off by 78 K (16%; +58 K) in 18 lowest reported temperatures of growth, against 47 K for guessing, and by 267 K (50%; +255 K) in 8 of decomposition, or 126 K (24%; +37 K) with graphite, against 86 K. Temperatures outside 50 to 650 °C count as those ends, and without graphite 9 of the 15 precursors didn't decompose below 650 °C. Most of the processes that grew the metal burn the ligands of Ru, Rh or Ir, and none confirms the model's growth from a chloride, or of a silicide or an aluminide. The model also missed our pass mark on published processes for Co, Cu, Ni, Pt, W and four nitrides, with no silicide or aluminide among them. They were listed beforehand, but the model was then changed after runs on closely related cycles, and a few weren't calculated. In rev-vdW-DF2 it grew the metal in 13 of 15 that did (7 if every adsorbate crowds every other, and 4 in RPBE), though two of those were only a Cu precursor's own decomposition. The count stayed at 13 until more of nitrogen's steps were added, which made it 14, but that came after these results had been seen, so the gain is no test. It grew the metal in just 2 of 12 more that had been set aside as poorer tests. It grew a conducting nitride in 2 of 10 that did, and only from 450 °C. Of 28 that gave an oxide, another nitride or nothing, it wrongly grew the conductor in 11 (4 with that crowding), and nothing in 14. With O₂ or O₃ as the only co-reactant, all 12 processes of Co, Cu, Ni and W really gave oxides, but it gave the metal in 7. It was off by a mean 122 K (23% of the absolute temperature; +89 K with its sign) in 11 lowest reported temperatures of growth, most of all on the nitrides, against 79 K for guessing their median. In 11 temperatures of decomposition, many only bounds and none on Cu or Ni, it was off by 264 K (51%; +264 K), or 135 K (26%; +84 K) with graphite, against 66 K. Those figures count as 650 °C the 2 that didn't grow below that, and the 7 that didn't decompose (1 with graphite)."], "members": [{"member": "η₂-CuAl(001)", "note": "With shared crowding, 498 K. As the precursor lands, a ligand already lets go of much of its hold on the metal, so its binding includes that, and its first barriers aren't those of the whole molecule. Whether a search finds such a form is partly chance, and can make similar precursors' binding differ by over 2 eV. The precursor's carbon has no sink in the model's main runs, so any that stays shuts the face, and limits the growth by assumption. A lack of deposition by the precursor alone, or a window's upper end, is therefore no sign that it's stable. In the other limit, if its carbon can also become graphite with no barrier, which may be too easy, the precursor alone first goes on depositing at 475 °C in rev-vdW-DF2. Only bare C atoms and chains become graphite, so any other fragments can jam the face, and delay that by over 100 K. Near or below the simulated amounts of CH3*, DFT's layers rebuild the face or react, so their saturation is unsure, and a real face may go on reacting.", "rev-vdW-DF2": 448.0, "r²SCAN+rVV10": 473.0, "optB88-vdW": 448.0, "RPBE": 448.0}, {"member": "θ-CuAl₂(001)", "note": "As the precursor lands, a ligand already lets go of much of its hold on the metal, so its binding includes that, and its first barriers aren't those of the whole molecule. Whether a search finds such a form is partly chance, and can make similar precursors' binding differ by over 2 eV. The precursor's carbon has no sink in the model's main runs, so any that stays shuts the face, and limits the growth by assumption. A lack of deposition by the precursor alone, or a window's upper end, is therefore no sign that it's stable. In the other limit, if its carbon can also become graphite with no barrier, which may be too easy, the precursor alone first goes on depositing at 325 °C in rev-vdW-DF2. Only bare C atoms and chains become graphite, so any other fragments can jam the face, and delay that by over 100 K. Near or below the simulated amounts of Cu* and CH3*, DFT's layers rebuild the face or react, so their saturation is unsure, and a real face may go on reacting.", "rev-vdW-DF2": 448.0, "r²SCAN+rVV10": 398.0, "optB88-vdW": 448.0, "RPBE": 523.0}, {"member": "θ-CuAl₂(101)", "note": "As the precursor lands, a ligand already lets go of much of its hold on the metal, so its binding includes that, and its first barriers aren't those of the whole molecule. Whether a search finds such a form is partly chance, and can make similar precursors' binding differ by over 2 eV. The precursor's carbon has no sink in the model's main runs, so any that stays shuts the face, and limits the growth by assumption. A lack of deposition by the precursor alone, or a window's upper end, is therefore no sign that it's stable. In the other limit, if its carbon can also become graphite with no barrier, which may be too easy, the precursor alone first goes on depositing at 350 °C in rev-vdW-DF2. Only bare C atoms and chains become graphite, so any other fragments can jam the face, and delay that by over 100 K. Near or below the simulated amounts of Cu*, DFT's layers rebuild the face or react, so their saturation is unsure, and a real face may go on reacting.", "rev-vdW-DF2": 448.0, "r²SCAN+rVV10": 448.0, "optB88-vdW": 473.0, "RPBE": 448.0}], "agreement": {"margin": 25.0, "all methods but RPBE": {"on_each_member's_sign": {"agree": 3, "disagree": 0}, "on_each_pair's_order": {"agree": 0, "disagree": 0, "too_close_to_tell": 3}}, "all methods": {"on_each_member's_sign": {"agree": 3, "disagree": 0}, "on_each_pair's_order": {"agree": 0, "disagree": 2, "too_close_to_tell": 1}}, "r²SCAN+rVV10 against rev-vdW-DF2": {"on_each_member's_sign": {"agree": 3, "disagree": 0}, "on_each_pair's_order": {"agree": 0, "disagree": 0, "too_close_to_tell": 3}, "mean_difference": -8.33, "mean_absolute_difference_as_percent_of_the_mean_size": 5.6, "mean_absolute_difference_in_changes_between_members_as_percent_of_their_mean_size": null}, "optB88-vdW against rev-vdW-DF2": {"on_each_member's_sign": {"agree": 3, "disagree": 0}, "on_each_pair's_order": {"agree": 0, "disagree": 0, "too_close_to_tell": 3}, "mean_difference": 8.33, "mean_absolute_difference_as_percent_of_the_mean_size": 1.9, "mean_absolute_difference_in_changes_between_members_as_percent_of_their_mean_size": null}, "RPBE against rev-vdW-DF2": {"on_each_member's_sign": {"agree": 3, "disagree": 0}, "on_each_pair's_order": {"agree": 0, "disagree": 0, "too_close_to_tell": 3}, "mean_difference": 25.0, "mean_absolute_difference_as_percent_of_the_mean_size": 5.6, "mean_absolute_difference_in_changes_between_members_as_percent_of_their_mean_size": null}}}, {"quantity": "the lowest temperature at which the precursor by itself goes on depositing if its carbon can also become graphite with no barrier, in K", "methods_and_checks": ["Our own mean-field simulations of thermal ALD on one face of the film, every 25 °C from 50 to 650 °C, with rate constants from plane-wave DFT: rev-vdW-DF2's structures and vibrations, and each functional's single points. Doses are 10 Pa of the precursor for 2 s and 100 Pa of each co-reactant for 10 s. optB88-vdW is close kin to rev-vdW-DF2, and RPBE has no dispersion, which can give a molecule a false barrier to landing. The model has only the film's own surface and buries free carbon only where a quantity says so, so it can miss the decomposition that ends a real window. It assumes that by-products never return, so that an uphill cycle can run, that a dose of Si or B limits itself, and that just one layer of a compound film can react in a cycle, and mixes freely. It also assumes that H and a co-reactant's own species don't crowd the precursor's, though in DFT's layers they do. Many windows rest on that, so a note gives rev-vdW-DF2's value with shared crowding where it differs. Each cycle has its own list of steps, whose choice can change a carbon-bearing precursor's growth hundreds of times, and decide whether there is any. A full layer can jam, since a step's products need their whole size in it, which can give a false lack of growth. Growth can be very sensitive to those sizes: making one residue 7% smaller cut one cycle's a hundredfold, and giving fragments that differ only in H their own sizes, in place of one, moved some onsets by over 200 K, in several functionals alike. Growth counts as the film's where it's near its composition, the precursor doesn't go on depositing with its residues, and no one foreign solid stays favoured, with over one atom a nm² of its foreign elements on the face, through all the doses (in unlimited growth, the precursor's) of the last cycle, or of most of the last ones where they swing. One usually is after some dose, so a real film may be impure. Growth doesn't count as self-limited where a longer dose of the precursor, or of a co-reactant with Al or Zn, was found to raise the deposit steeply, to several layers. All four functionals put every checked deposition from a halide, a carbonyl or RuO4 too far uphill, by about half of its enthalpy's mean size, so a lack of growth, or etching, may be false even where they agree. This model missed our pass mark against published processes (70% of each outcome right, and temperatures within 50 K, better than guessing their median and 75% in order). So did an earlier version, whose cases guided its changes. It ran at its own doses, on flat faces, and is fitted to no case, but wasn't built blind to any. Growth counted, self-limited or not, at any temperature that the paper tried, unless one foreign solid stayed favoured. The figures are rev-vdW-DF2's. Its new cases are too few for a pass. Of 6 processes that grew the metal, it grew it in 3, but all of those are just old cases with one more dose. In 6 that grew an oxide or a nitride, it grew no metal, but nothing else either. For 7 precursors, its temperatures of decomposition were a mean 219 K from the published ones (42% of the absolute temperature; +162 K with its sign), or 120 K (23%; +40 K) if their carbon can become graphite, against 85 K for guessing their median. Many of the published ones are only upper bounds, and one is disputed. On the old cases, which are no test of the changes, it grew the metal in 19 of the 24 that did (RPBE in 4, and rev-vdW-DF2 in 2 if every adsorbate crowds every other), and wrongly in 3 of the 11 that didn't. It was off by 78 K (16%; +58 K) in 18 lowest reported temperatures of growth, against 47 K for guessing, and by 267 K (50%; +255 K) in 8 of decomposition, or 126 K (24%; +37 K) with graphite, against 86 K. Temperatures outside 50 to 650 °C count as those ends, and without graphite 9 of the 15 precursors didn't decompose below 650 °C. Most of the processes that grew the metal burn the ligands of Ru, Rh or Ir, and none confirms the model's growth from a chloride, or of a silicide or an aluminide. The model also missed our pass mark on published processes for Co, Cu, Ni, Pt, W and four nitrides, with no silicide or aluminide among them. They were listed beforehand, but the model was then changed after runs on closely related cycles, and a few weren't calculated. In rev-vdW-DF2 it grew the metal in 13 of 15 that did (7 if every adsorbate crowds every other, and 4 in RPBE), though two of those were only a Cu precursor's own decomposition. The count stayed at 13 until more of nitrogen's steps were added, which made it 14, but that came after these results had been seen, so the gain is no test. It grew the metal in just 2 of 12 more that had been set aside as poorer tests. It grew a conducting nitride in 2 of 10 that did, and only from 450 °C. Of 28 that gave an oxide, another nitride or nothing, it wrongly grew the conductor in 11 (4 with that crowding), and nothing in 14. With O₂ or O₃ as the only co-reactant, all 12 processes of Co, Cu, Ni and W really gave oxides, but it gave the metal in 7. It was off by a mean 122 K (23% of the absolute temperature; +89 K with its sign) in 11 lowest reported temperatures of growth, most of all on the nitrides, against 79 K for guessing their median. In 11 temperatures of decomposition, many only bounds and none on Cu or Ni, it was off by 264 K (51%; +264 K), or 135 K (26%; +84 K) with graphite, against 66 K. Those figures count as 650 °C the 2 that didn't grow below that, and the 7 that didn't decompose (1 with graphite)."], "members": [{"member": "η₂-CuAl(001)", "note": "With shared crowding, 773 K. As the precursor lands, a ligand already lets go of much of its hold on the metal, so its binding includes that, and its first barriers aren't those of the whole molecule. Whether a search finds such a form is partly chance, and can make similar precursors' binding differ by over 2 eV. The precursor's carbon has no sink in the model's main runs, so any that stays shuts the face, and limits the growth by assumption. A lack of deposition by the precursor alone, or a window's upper end, is therefore no sign that it's stable. In the other limit, if its carbon can also become graphite with no barrier, which may be too easy, the precursor alone first goes on depositing at 475 °C in rev-vdW-DF2. Only bare C atoms and chains become graphite, so any other fragments can jam the face, and delay that by over 100 K. Near or below the simulated amounts of CH3*, DFT's layers rebuild the face or react, so their saturation is unsure, and a real face may go on reacting.", "rev-vdW-DF2": 748.0, "r²SCAN+rVV10": 773.0, "optB88-vdW": 748.0, "RPBE": 798.0}, {"member": "θ-CuAl₂(001)", "note": "With shared crowding, 573 K. As the precursor lands, a ligand already lets go of much of its hold on the metal, so its binding includes that, and its first barriers aren't those of the whole molecule. Whether a search finds such a form is partly chance, and can make similar precursors' binding differ by over 2 eV. The precursor's carbon has no sink in the model's main runs, so any that stays shuts the face, and limits the growth by assumption. A lack of deposition by the precursor alone, or a window's upper end, is therefore no sign that it's stable. In the other limit, if its carbon can also become graphite with no barrier, which may be too easy, the precursor alone first goes on depositing at 325 °C in rev-vdW-DF2. Only bare C atoms and chains become graphite, so any other fragments can jam the face, and delay that by over 100 K. Near or below the simulated amounts of Cu* and CH3*, DFT's layers rebuild the face or react, so their saturation is unsure, and a real face may go on reacting.", "rev-vdW-DF2": 598.0, "r²SCAN+rVV10": 623.0, "optB88-vdW": 598.0, "RPBE": 673.0}, {"member": "θ-CuAl₂(101)", "note": "With shared crowding, 648 K. As the precursor lands, a ligand already lets go of much of its hold on the metal, so its binding includes that, and its first barriers aren't those of the whole molecule. Whether a search finds such a form is partly chance, and can make similar precursors' binding differ by over 2 eV. The precursor's carbon has no sink in the model's main runs, so any that stays shuts the face, and limits the growth by assumption. A lack of deposition by the precursor alone, or a window's upper end, is therefore no sign that it's stable. In the other limit, if its carbon can also become graphite with no barrier, which may be too easy, the precursor alone first goes on depositing at 350 °C in rev-vdW-DF2. Only bare C atoms and chains become graphite, so any other fragments can jam the face, and delay that by over 100 K. Near or below the simulated amounts of Cu*, DFT's layers rebuild the face or react, so their saturation is unsure, and a real face may go on reacting.", "rev-vdW-DF2": 623.0, "r²SCAN+rVV10": 673.0, "optB88-vdW": 598.0, "RPBE": 648.0}], "agreement": {"margin": 25.0, "all methods but RPBE": {"on_each_member's_sign": {"agree": 3, "disagree": 0}, "on_each_pair's_order": {"agree": 2, "disagree": 0, "too_close_to_tell": 1}}, "all methods": {"on_each_member's_sign": {"agree": 3, "disagree": 0}, "on_each_pair's_order": {"agree": 2, "disagree": 0, "too_close_to_tell": 1}}, "r²SCAN+rVV10 against rev-vdW-DF2": {"on_each_member's_sign": {"agree": 3, "disagree": 0}, "on_each_pair's_order": {"agree": 2, "disagree": 0, "too_close_to_tell": 1}, "mean_difference": 33.3, "mean_absolute_difference_as_percent_of_the_mean_size": 5.1, "mean_absolute_difference_in_changes_between_members_as_percent_of_their_mean_size": 16.7}, "optB88-vdW against rev-vdW-DF2": {"on_each_member's_sign": {"agree": 3, "disagree": 0}, "on_each_pair's_order": {"agree": 2, "disagree": 0, "too_close_to_tell": 1}, "mean_difference": -8.33, "mean_absolute_difference_as_percent_of_the_mean_size": 1.3, "mean_absolute_difference_in_changes_between_members_as_percent_of_their_mean_size": 16.7}, "RPBE against rev-vdW-DF2": {"on_each_member's_sign": {"agree": 3, "disagree": 0}, "on_each_pair's_order": {"agree": 2, "disagree": 0, "too_close_to_tell": 1}, "mean_difference": 50.0, "mean_absolute_difference_as_percent_of_the_mean_size": 7.6, "mean_absolute_difference_in_changes_between_members_as_percent_of_their_mean_size": 33.3}}}, {"quantity": "the width of the film's window of self-limited growth up to 400 °C, in K (25 for each temperature in it)", "methods_and_checks": ["Our own mean-field simulations of thermal ALD on one face of the film, every 25 °C from 50 to 650 °C, with rate constants from plane-wave DFT: rev-vdW-DF2's structures and vibrations, and each functional's single points. Doses are 10 Pa of the precursor for 2 s and 100 Pa of each co-reactant for 10 s. optB88-vdW is close kin to rev-vdW-DF2, and RPBE has no dispersion, which can give a molecule a false barrier to landing. The model has only the film's own surface and buries free carbon only where a quantity says so, so it can miss the decomposition that ends a real window. It assumes that by-products never return, so that an uphill cycle can run, that a dose of Si or B limits itself, and that just one layer of a compound film can react in a cycle, and mixes freely. It also assumes that H and a co-reactant's own species don't crowd the precursor's, though in DFT's layers they do. Many windows rest on that, so a note gives rev-vdW-DF2's value with shared crowding where it differs. Each cycle has its own list of steps, whose choice can change a carbon-bearing precursor's growth hundreds of times, and decide whether there is any. A full layer can jam, since a step's products need their whole size in it, which can give a false lack of growth. Growth can be very sensitive to those sizes: making one residue 7% smaller cut one cycle's a hundredfold, and giving fragments that differ only in H their own sizes, in place of one, moved some onsets by over 200 K, in several functionals alike. Growth counts as the film's where it's near its composition, the precursor doesn't go on depositing with its residues, and no one foreign solid stays favoured, with over one atom a nm² of its foreign elements on the face, through all the doses (in unlimited growth, the precursor's) of the last cycle, or of most of the last ones where they swing. One usually is after some dose, so a real film may be impure. Growth doesn't count as self-limited where a longer dose of the precursor, or of a co-reactant with Al or Zn, was found to raise the deposit steeply, to several layers. All four functionals put every checked deposition from a halide, a carbonyl or RuO4 too far uphill, by about half of its enthalpy's mean size, so a lack of growth, or etching, may be false even where they agree. This model missed our pass mark against published processes (70% of each outcome right, and temperatures within 50 K, better than guessing their median and 75% in order). So did an earlier version, whose cases guided its changes. It ran at its own doses, on flat faces, and is fitted to no case, but wasn't built blind to any. Growth counted, self-limited or not, at any temperature that the paper tried, unless one foreign solid stayed favoured. The figures are rev-vdW-DF2's. Its new cases are too few for a pass. Of 6 processes that grew the metal, it grew it in 3, but all of those are just old cases with one more dose. In 6 that grew an oxide or a nitride, it grew no metal, but nothing else either. For 7 precursors, its temperatures of decomposition were a mean 219 K from the published ones (42% of the absolute temperature; +162 K with its sign), or 120 K (23%; +40 K) if their carbon can become graphite, against 85 K for guessing their median. Many of the published ones are only upper bounds, and one is disputed. On the old cases, which are no test of the changes, it grew the metal in 19 of the 24 that did (RPBE in 4, and rev-vdW-DF2 in 2 if every adsorbate crowds every other), and wrongly in 3 of the 11 that didn't. It was off by 78 K (16%; +58 K) in 18 lowest reported temperatures of growth, against 47 K for guessing, and by 267 K (50%; +255 K) in 8 of decomposition, or 126 K (24%; +37 K) with graphite, against 86 K. Temperatures outside 50 to 650 °C count as those ends, and without graphite 9 of the 15 precursors didn't decompose below 650 °C. Most of the processes that grew the metal burn the ligands of Ru, Rh or Ir, and none confirms the model's growth from a chloride, or of a silicide or an aluminide. The model also missed our pass mark on published processes for Co, Cu, Ni, Pt, W and four nitrides, with no silicide or aluminide among them. They were listed beforehand, but the model was then changed after runs on closely related cycles, and a few weren't calculated. In rev-vdW-DF2 it grew the metal in 13 of 15 that did (7 if every adsorbate crowds every other, and 4 in RPBE), though two of those were only a Cu precursor's own decomposition. The count stayed at 13 until more of nitrogen's steps were added, which made it 14, but that came after these results had been seen, so the gain is no test. It grew the metal in just 2 of 12 more that had been set aside as poorer tests. It grew a conducting nitride in 2 of 10 that did, and only from 450 °C. Of 28 that gave an oxide, another nitride or nothing, it wrongly grew the conductor in 11 (4 with that crowding), and nothing in 14. With O₂ or O₃ as the only co-reactant, all 12 processes of Co, Cu, Ni and W really gave oxides, but it gave the metal in 7. It was off by a mean 122 K (23% of the absolute temperature; +89 K with its sign) in 11 lowest reported temperatures of growth, most of all on the nitrides, against 79 K for guessing their median. In 11 temperatures of decomposition, many only bounds and none on Cu or Ni, it was off by 264 K (51%; +264 K), or 135 K (26%; +84 K) with graphite, against 66 K. Those figures count as 650 °C the 2 that didn't grow below that, and the 7 that didn't decompose (1 with graphite)."], "members": [{"member": "η₂-CuAl(001)", "note": "As the precursor lands, a ligand already lets go of much of its hold on the metal, so its binding includes that, and its first barriers aren't those of the whole molecule. Whether a search finds such a form is partly chance, and can make similar precursors' binding differ by over 2 eV. The precursor's carbon has no sink in the model's main runs, so any that stays shuts the face, and limits the growth by assumption. A lack of deposition by the precursor alone, or a window's upper end, is therefore no sign that it's stable. In the other limit, if its carbon can also become graphite with no barrier, which may be too easy, the precursor alone first goes on depositing at 475 °C in rev-vdW-DF2. Only bare C atoms and chains become graphite, so any other fragments can jam the face, and delay that by over 100 K. At 325 to 350 °C in RPBE the cycles don't settle, but swing, and their mean is given. Such swings need the model's uniform layer, and may not be real. In rev-vdW-DF2 at 300 to 400 °C a dose converts or removes nearly all of the main solid in the one layer within reach, so with a deeper reach it might go on. Near or below the simulated amounts of CH3*, DFT's layers rebuild the face or react, so their saturation is unsure, and a real face may go on reacting.", "rev-vdW-DF2": 0.0, "r²SCAN+rVV10": 0.0, "optB88-vdW": 0.0, "RPBE": 0.0}, {"member": "θ-CuAl₂(001)", "note": "As the precursor lands, a ligand already lets go of much of its hold on the metal, so its binding includes that, and its first barriers aren't those of the whole molecule. Whether a search finds such a form is partly chance, and can make similar precursors' binding differ by over 2 eV. The precursor's carbon has no sink in the model's main runs, so any that stays shuts the face, and limits the growth by assumption. A lack of deposition by the precursor alone, or a window's upper end, is therefore no sign that it's stable. In the other limit, if its carbon can also become graphite with no barrier, which may be too easy, the precursor alone first goes on depositing at 325 °C in rev-vdW-DF2. Only bare C atoms and chains become graphite, so any other fragments can jam the face, and delay that by over 100 K. At 350 °C in rev-vdW-DF2; 400 °C in optB88-vdW the cycles don't settle, but swing, and their mean is given. Such swings need the model's uniform layer, and may not be real. In rev-vdW-DF2 at 350 to 400 °C a dose converts or removes nearly all of the main solid in the one layer within reach, so with a deeper reach it might go on. Near or below the simulated amounts of Cu* and CH3*, DFT's layers rebuild the face or react, so their saturation is unsure, and a real face may go on reacting.", "rev-vdW-DF2": 0.0, "r²SCAN+rVV10": 0.0, "optB88-vdW": 0.0, "RPBE": 0.0}, {"member": "θ-CuAl₂(101)", "note": "As the precursor lands, a ligand already lets go of much of its hold on the metal, so its binding includes that, and its first barriers aren't those of the whole molecule. Whether a search finds such a form is partly chance, and can make similar precursors' binding differ by over 2 eV. The precursor's carbon has no sink in the model's main runs, so any that stays shuts the face, and limits the growth by assumption. A lack of deposition by the precursor alone, or a window's upper end, is therefore no sign that it's stable. In the other limit, if its carbon can also become graphite with no barrier, which may be too easy, the precursor alone first goes on depositing at 350 °C in rev-vdW-DF2. Only bare C atoms and chains become graphite, so any other fragments can jam the face, and delay that by over 100 K. Growth counts as self-limited at 625 to 650 °C in optB88-vdW, though it's unlimited at a lower temperature. Only thresholds tell the two apart, so it may still rise in step with the dose. At 475 °C in optB88-vdW the cycles don't settle, but swing, and their mean is given. Such swings need the model's uniform layer, and may not be real. In rev-vdW-DF2 at 200 to 400 °C a dose converts or removes nearly all of the main solid in the one layer within reach, so with a deeper reach it might go on. Near or below the simulated amounts of Cu*, DFT's layers rebuild the face or react, so their saturation is unsure, and a real face may go on reacting.", "rev-vdW-DF2": 0.0, "r²SCAN+rVV10": 0.0, "optB88-vdW": 0.0, "RPBE": 0.0}], "agreement": {"margin": 25.0, "all methods but RPBE": {"on_each_member's_sign": {"agree": 0, "disagree": 0, "too_close_to_tell": 3}, "on_each_pair's_order": {"agree": 0, "disagree": 0, "too_close_to_tell": 3}}, "all methods": {"on_each_member's_sign": {"agree": 0, "disagree": 0, "too_close_to_tell": 3}, "on_each_pair's_order": {"agree": 0, "disagree": 0, "too_close_to_tell": 3}}, "r²SCAN+rVV10 against rev-vdW-DF2": {"on_each_member's_sign": {"agree": 0, "disagree": 0, "too_close_to_tell": 3}, "on_each_pair's_order": {"agree": 0, "disagree": 0, "too_close_to_tell": 3}, "mean_difference": 0.0, "mean_absolute_difference_as_percent_of_the_mean_size": null, "mean_absolute_difference_in_changes_between_members_as_percent_of_their_mean_size": null}, "optB88-vdW against rev-vdW-DF2": {"on_each_member's_sign": {"agree": 0, "disagree": 0, "too_close_to_tell": 3}, "on_each_pair's_order": {"agree": 0, "disagree": 0, "too_close_to_tell": 3}, "mean_difference": 0.0, "mean_absolute_difference_as_percent_of_the_mean_size": null, "mean_absolute_difference_in_changes_between_members_as_percent_of_their_mean_size": null}, "RPBE against rev-vdW-DF2": {"on_each_member's_sign": {"agree": 0, "disagree": 0, "too_close_to_tell": 3}, "on_each_pair's_order": {"agree": 0, "disagree": 0, "too_close_to_tell": 3}, "mean_difference": 0.0, "mean_absolute_difference_as_percent_of_the_mean_size": null, "mean_absolute_difference_in_changes_between_members_as_percent_of_their_mean_size": null}}}]}